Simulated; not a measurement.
{"formula": "Sc7PBr12", "space_group": "R-3", "property": "band gap", "method": {"name": "HSE06, without phonons or spin–orbit coupling, but for the values that name the coupling", "program": "dft", "known_error": "In our tests on 27 semiconductors to which it gave under 1 eV, HSE06 missed the measured gap by 0.2 eV on average."}, "notes": ["The change that spin–orbit coupling makes to the gap is from HSE06 made self-consistent with it.", "Coordinates of k are in the reciprocal axes of the conventional cell."], "structure": {"cell": {"a": 13.797, "c": 9.287}, "sites": [["Sc", "3a", 0, 0, 0], ["Sc", "18f", 0.0463, 0.164, 0.3516], ["P", "3b", 0, 0, 0.5], ["Br", "18f", 0.022, 0.5871, 0.1633], ["Br", "18f", 0.0514, 0.1803, 0.837]], "relaxed_in": "r²SCAN+rVV10", "starting_structure": "a guess, made by putting other elements into another crystal's structure, and relaxing or resizing it with learned potentials"}, "values": {"band_gap_eV": 0.3, "gap_type": "direct", "valence_top_at": "zone-boundary point k = (0.5, 0, 0.5)", "conduction_bottom_at": "zone-boundary point k = (0.5, 0, 0.5)", "least_direct_gap_eV": 0.3, "band_gap_with_spin_orbit_eV": 0.3, "least_direct_gap_with_spin_orbit_eV": 0.3}, "ground_state": {"method": "r²SCAN+rVV10", "program": "dft", "energy_above_hull_meV_per_atom": 0, "band_gap_eV": 0.09, "magnetic_order": "none"}, "run_times": {"this_property": ["HSE06 single point with band energies, 5 runs (20 atoms): from 26 s (2×2×2 k-mesh, bands at 1 k-point) to 69 s (28 k-points, bands at 3 k-points) on 16 vCPUs (Intel Xeon), summing to 4.2 min.", "r²SCAN+SOC single point with band energies (20 atoms, 4×4×4 k-mesh, with a search for the band edges over many further k-points): 15 s on 16 vCPUs (AMD EPYC).", "HSE06+SOC single point (20 atoms, 2×2×2 k-mesh): 82 s on 16 vCPUs (Intel Xeon).", "HSE06+SOC single point with band energies, 2 runs (20 atoms, 2×2×2 k-mesh, bands at 9 k-points): 3.4 to 4.9 min each on 32 vCPUs (Intel Xeon).", "r²SCAN single point (20 atoms, 3×3×3 k-mesh): 13 s on 4 vCPUs (Intel Xeon).", "r²SCAN single point (20 atoms, 100 k-points): 10 s on 16 vCPUs (Intel Xeon).", "r²SCAN single point with band energies, 2 runs (20 atoms, 54 k-points): 9 s (bands at 45 k-points) and 15 s (bands at 10 k-points) on 16 vCPUs.", "Together these used 6.2 vCPU-hours."]}}